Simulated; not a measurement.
{"series": "The (111) films of Nb3Al (A15) with both faces ending in Al", "what_changes": "the thickness", "about": "These values are gathered from the members' own records, and the series may have further members that aren't given here. A pair of members is compared in the methods that have both. The methods disagree on it if two put it in opposite orders, each by more than any stated margin, and it's otherwise too close to tell if one is within that margin. Signs are counted likewise. A percentage is null where the mean size is within the margin. Agreement between methods doesn't show that they're right.", "quantities": [{"quantity": "the ballistic conductance per area along [10-1], in 1/(fΩ m²)", "methods_and_checks": ["Plane-wave DFT in VASP, for perfect, free-standing cuts through the crystal, relaxed in r²SCAN in their shortest repeat, and scaled to each other method's lattice. PBEsol+SOC has spin–orbit coupling. Sizes are nominal. The ballistic conductance counts the open channels at 300 K, and isn't a resistivity. It hasn't been checked against measurements."], "members": [{"member": "0.49 nm, of Al4Nb9", "note": "In PBEsol, RPBE and PBEsol+SOC the conductance changes by over half within 0.1 eV of the chemical potential, so a small error in the levels would move it much.", "r²SCAN": 0.429, "PBEsol": 0.44, "RPBE": 0.417, "PBEsol+SOC": 0.433}, {"member": "0.64 nm, of Al5Nb12", "r²SCAN": 0.414, "PBEsol": 0.443, "RPBE": 0.41, "PBEsol+SOC": 0.441}, {"member": "1.09 nm, of Al8Nb21", "r²SCAN": 0.221, "PBEsol": 0.233, "RPBE": 0.227, "PBEsol+SOC": 0.227}], "agreement": {"margin": 0.03, "all methods": {"on_each_member's_sign": {"agree": 3, "disagree": 0}, "on_each_pair's_order": {"agree": 2, "disagree": 0, "too_close_to_tell": 1}}, "PBEsol against r²SCAN": {"on_each_member's_sign": {"agree": 3, "disagree": 0}, "on_each_pair's_order": {"agree": 2, "disagree": 0, "too_close_to_tell": 1}, "mean_difference": 0.0173, "mean_absolute_difference_as_percent_of_the_mean_size": 4.9, "mean_absolute_difference_in_changes_between_members_as_percent_of_their_mean_size": 8.7}, "RPBE against r²SCAN": {"on_each_member's_sign": {"agree": 3, "disagree": 0}, "on_each_pair's_order": {"agree": 2, "disagree": 0, "too_close_to_tell": 1}, "mean_difference": -0.00333, "mean_absolute_difference_as_percent_of_the_mean_size": 2.1, "mean_absolute_difference_in_changes_between_members_as_percent_of_their_mean_size": 8.7}, "PBEsol+SOC against r²SCAN": {"on_each_member's_sign": {"agree": 3, "disagree": 0}, "on_each_pair's_order": {"agree": 2, "disagree": 0, "too_close_to_tell": 1}, "mean_difference": 0.0123, "mean_absolute_difference_as_percent_of_the_mean_size": 3.5, "mean_absolute_difference_in_changes_between_members_as_percent_of_their_mean_size": 11.1}}}, {"quantity": "the ballistic conductance per area along [1-21], in 1/(fΩ m²)", "methods_and_checks": ["Plane-wave DFT in VASP, for perfect, free-standing cuts through the crystal, relaxed in r²SCAN in their shortest repeat, and scaled to each other method's lattice. PBEsol+SOC has spin–orbit coupling. Sizes are nominal. The ballistic conductance counts the open channels at 300 K, and isn't a resistivity. It hasn't been checked against measurements."], "members": [{"member": "0.49 nm, of Al4Nb9", "note": "In PBEsol, RPBE and PBEsol+SOC the conductance changes by over half within 0.1 eV of the chemical potential, so a small error in the levels would move it much.", "r²SCAN": 0.431, "PBEsol": 0.444, "RPBE": 0.42, "PBEsol+SOC": 0.436}, {"member": "0.64 nm, of Al5Nb12", "r²SCAN": 0.412, "PBEsol": 0.442, "RPBE": 0.409, "PBEsol+SOC": 0.439}, {"member": "1.09 nm, of Al8Nb21", "r²SCAN": 0.223, "PBEsol": 0.236, "RPBE": 0.228, "PBEsol+SOC": 0.23}], "agreement": {"margin": 0.03, "all methods": {"on_each_member's_sign": {"agree": 3, "disagree": 0}, "on_each_pair's_order": {"agree": 2, "disagree": 0, "too_close_to_tell": 1}}, "PBEsol against r²SCAN": {"on_each_member's_sign": {"agree": 3, "disagree": 0}, "on_each_pair's_order": {"agree": 2, "disagree": 0, "too_close_to_tell": 1}, "mean_difference": 0.0187, "mean_absolute_difference_as_percent_of_the_mean_size": 5.3, "mean_absolute_difference_in_changes_between_members_as_percent_of_their_mean_size": 8.2}, "RPBE against r²SCAN": {"on_each_member's_sign": {"agree": 3, "disagree": 0}, "on_each_pair's_order": {"agree": 2, "disagree": 0, "too_close_to_tell": 1}, "mean_difference": -0.003, "mean_absolute_difference_as_percent_of_the_mean_size": 1.8, "mean_absolute_difference_in_changes_between_members_as_percent_of_their_mean_size": 7.7}, "PBEsol+SOC against r²SCAN": {"on_each_member's_sign": {"agree": 3, "disagree": 0}, "on_each_pair's_order": {"agree": 2, "disagree": 0, "too_close_to_tell": 1}, "mean_difference": 0.013, "mean_absolute_difference_as_percent_of_the_mean_size": 3.7, "mean_absolute_difference_in_changes_between_members_as_percent_of_their_mean_size": 10.6}}}, {"quantity": "the excess energy over the bulk and any surplus element, for the nominal surface, as a mean of both faces, in J/m²", "methods_and_checks": ["Plane-wave DFT in VASP, for perfect, free-standing cuts through the crystal, relaxed in r²SCAN in their shortest repeat, and scaled to each other method's lattice. PBEsol+SOC has spin–orbit coupling. Sizes are nominal. The ballistic conductance counts the open channels at 300 K, and isn't a resistivity. It hasn't been checked against measurements."], "members": [{"member": "0.49 nm, of Al4Nb9", "note": "In PBEsol, RPBE and PBEsol+SOC the conductance changes by over half within 0.1 eV of the chemical potential, so a small error in the levels would move it much.", "r²SCAN": 2.03, "PBEsol": 2.19, "RPBE": 1.77}, {"member": "0.64 nm, of Al5Nb12", "r²SCAN": 1.98, "PBEsol": 2.1, "RPBE": 1.72}, {"member": "1.09 nm, of Al8Nb21", "r²SCAN": 1.92, "PBEsol": 2.04, "RPBE": 1.66}], "agreement": {"margin": 0.03, "all methods": {"on_each_member's_sign": {"agree": 3, "disagree": 0}, "on_each_pair's_order": {"agree": 3, "disagree": 0}}, "PBEsol against r²SCAN": {"on_each_member's_sign": {"agree": 3, "disagree": 0}, "on_each_pair's_order": {"agree": 3, "disagree": 0}, "mean_difference": 0.133, "mean_absolute_difference_as_percent_of_the_mean_size": 6.7, "mean_absolute_difference_in_changes_between_members_as_percent_of_their_mean_size": 36.4}, "RPBE against r²SCAN": {"on_each_member's_sign": {"agree": 3, "disagree": 0}, "on_each_pair's_order": {"agree": 3, "disagree": 0}, "mean_difference": -0.26, "mean_absolute_difference_as_percent_of_the_mean_size": 13.2, "mean_absolute_difference_in_changes_between_members_as_percent_of_their_mean_size": 0.0}}}]}